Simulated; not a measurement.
{"property": "how strain changes a point defect's energies", "host": "zircon-type HfSiO4", "formula": "HfSiO4", "defect": "a vacancy of Hf", "symbol": "v_Hf", "method": "Plane-wave PAW DFT, in a supercell of 180 sites with one k-point away from Γ, Gaussian smearing of 0.01 eV and no symmetry, at 0 K and without vibrations, dispersion or spin–orbit coupling. Each charge starts from its own lowest site, structure and spin, which a search of many sites, rebonded shapes and random moves had found in r²SCAN and HSE06, without strain and with an older build. HSE06 relaxed the atoms to 0.005 eV/Å without strain, and to 0.01 at each strain of the series. DD-r²SCAN and r²SCAN each moved the atoms again, without strain. Each method has its own lattice and elastic constants, and its cutoff's middle is 510 eV in HSE06, 570 eV in DD-r²SCAN and 570 eV in r²SCAN. DD-r²SCAN is a dielectric-dependent global hybrid on r²SCAN, whose 26.9% of exact exchange is the inverse of r²SCAN's optical permittivity. Each relaxed cell was searched for lower electronic states. A strained one starts from the unstrained structure and magnetic order, so another form may come lower under strain. Dipoles come from the stress less the perfect supercell's, averaged over the defect's own symmetry. Charged formation energies have Kumagai and Oba's correction, with r²SCAN's static permittivity and its slope in the strain. Their dipoles take the band edge's own slope, in place of the program's estimated offset.", "known_error": "Against measurements, and as a share of their mean size, HSE06 missed the volumes of 12 dopants in Si, Ge, GaAs and diamond by 20% on average, the pressure shifts of 16 levels in Si, Ge, GaAs and InP by 19%, and the traceless dipoles of 6 defects in Si and diamond by 26%, with every clear sign right. Most of those levels' shifts are largely the band's own. No other host was checked, and so no oxide or nitride.", "definitions": "Strain and stress are positive in tension. The conventional cell's a lies along x and its b in the plane of x and y, and tensors are listed as xx, yy, zz, yz, xz and xy. The elastic dipole is minus the formation energy's slope in the strain, with the atoms' chemical potentials fixed. The relaxation volume is that energy's slope in the pressure, where 1 Å³ is 6.24 meV/GPa. It's the crystal's change of volume at a fixed number of sites. An atom's listed neighbours are only its nearest, and may leave out bonds that are over about a tenth longer. So these volumes and the series leave out the new site that a vacancy's atom may take elsewhere, which its formation volume and enthalpy would include. A charged defect's values depend on where its electrons go, and have the Fermi level tied to the valence band's top unless they name the conduction band. Where a strain splits either edge, dipoles and slopes take its mean, while the series takes the highest valence state and the lowest conduction one. Under biaxial strain the crystal is a film on the named plane with a free face, and under uniaxial stress a bar along the named direction with free sides, both by linear elasticity. Slopes are for the printed orientation under each equivalent plane or direction. The series takes at each sign the one that lowers the energy most, as if the defect could turn. Each charge is oriented and turned by itself, so the difference of two charges' printed slopes needn't be a level's. The values hold only for the printed form and its copies under the host's symmetry. Any form on an unlike site or along an unlike bond wasn't strained, though it can lie close in energy and have slopes of the other sign.", "notes": ["At the charge -4: The search had doubts of its own about this state, such as a rearranged host or a poor fit to a point charge.", "By the search it can also take the charge +1 and +2, at which it wasn't strained.", "In HSE06 the correction for the charge's images gives +4 Å³ of the relaxation volume of the charge -4, which is less sure for that."], "host_crystal": {"space_group": "I4_1/amd", "a_b_c_Å": {"HSE06": [6.591, 6.591, 5.958], "DD-r²SCAN": [6.552, 6.552, 5.937], "r²SCAN": [6.581, 6.581, 5.971]}, "volume_per_atom_Å3": {"HSE06": 10.78, "DD-r²SCAN": 10.62, "r²SCAN": 10.78}, "bulk_modulus_GPa": {"HSE06": 231, "DD-r²SCAN": 248, "r²SCAN": 235}, "elastic_constants_in_HSE06_GPa": {"C11": 438, "C12": 66, "C13": 155, "C33": 507, "C44": 116, "C66": 53}, "band_gap_eV": {"HSE06": 7.24, "DD-r²SCAN": 8.67, "r²SCAN": 5.99}, "gap_under_pressure_meV_per_GPa": {"HSE06": 24.6, "DD-r²SCAN": 24.3, "r²SCAN": 24.8}, "dipole_to_add_per_unit_charge_for_the_conduction_band_in_HSE06_eV": [5.8, 5.8, 5.3, 0.0, 0.0, 0.0]}, "states": [{"charge": 0, "net_spin_μB": 0, "structure_in_HSE06": {"point_group_within_0.1_Å": "2", "in_words": "A site of Hf, which in the perfect crystal has 8 neighbours at a mean 2.19 Å, is empty, with 2 O at 1.90 to 1.93 Å, 4 O at 2.21 to 2.26 Å and 2 O at 2.50 to 2.51 Å from its middle. The host's other largest moves are O by 0.88 Å, O by 0.87 Å, O by 0.67 Å and O by 0.66 Å.", "nearest_atoms_Å": ["O 1.57 0.40 1.00", "O -0.41 -1.59 -1.00", "O -0.03 2.19 -0.34", "O -2.20 0.03 0.35", "O 0.63 1.04 1.90", "O -1.04 -0.65 -1.90", "O 1.43 0.03 -2.04", "O -0.04 -1.45 2.06"]}, "elastic_dipole_eV": {"HSE06": [4.2, 4.2, 11.0, 0.2, 0.2, 5.2], "DD-r²SCAN": [1.8, 1.8, 9.7, 0.6, 0.6, 5.5], "r²SCAN": [2.0, 2.0, 9.1, 0.3, 0.3, 5.3]}, "relaxation_volume_Å3": {"HSE06": 3.9, "DD-r²SCAN": 2.3, "r²SCAN": 2.5}, "slopes_of_the_formation_energy": {"meV_per_%_of_biaxial_strain": {"(0 0 1)": {"HSE06": -16, "DD-r²SCAN": 23, "r²SCAN": 16}}, "meV_per_%_of_strain_under_uniaxial_stress": {"[1 0 0], [0 1 0]": {"HSE06": -8, "DD-r²SCAN": 11, "r²SCAN": 8}}}}, {"charge": -2, "net_spin_μB": 0, "structure_in_HSE06": {"point_group_within_0.1_Å": "1", "in_words": "A site of Hf, which in the perfect crystal has 8 neighbours at a mean 2.19 Å, is empty, with 1 O at 1.89 Å, 4 O at 2.20 to 2.26 Å and 3 O at 2.44 to 2.63 Å from its middle. The host's other largest moves are O by 0.91 Å, O by 0.63 Å, O by 0.45 Å and O by 0.38 Å.", "nearest_atoms_Å": ["O 1.53 0.40 1.02", "O -2.17 0.03 0.40", "O -0.02 2.21 -0.33", "O 0.01 -2.22 -0.37", "O 0.60 1.05 1.92", "O 1.34 0.00 -2.03", "O -1.33 0.00 -2.13", "O -0.04 -1.46 2.19", "O 4.06 0.01 0.37"]}, "elastic_dipole_eV": {"HSE06": [4.6, 15.9, 16.8, -0.6, 0.2, 2.4], "DD-r²SCAN": [2.7, 14.6, 15.9, -0.6, 0.6, 2.5], "r²SCAN": [2.9, 14.0, 15.1, -0.6, 0.4, 2.4]}, "relaxation_volume_Å3": {"HSE06": 8.1, "DD-r²SCAN": 6.6, "r²SCAN": 6.8}, "relaxation_volume_with_the_Fermi_level_at_the_conduction_band_Å3": {"HSE06": 0.2, "DD-r²SCAN": -1.2, "r²SCAN": -1.1}, "slopes_of_the_formation_energy": {"meV_per_%_of_biaxial_strain": {"(0 0 1)": {"HSE06": -102, "DD-r²SCAN": -76, "r²SCAN": -75}}, "meV_per_%_of_strain_under_uniaxial_stress": {"[1 0 0]": {"HSE06": 11, "DD-r²SCAN": 27, "r²SCAN": 23}, "[0 1 0]": {"HSE06": -108, "DD-r²SCAN": -99, "r²SCAN": -94}}}}, {"charge": -4, "net_spin_μB": 0, "structure_in_HSE06": {"point_group_within_0.1_Å": "-42m", "in_words": "A site of Hf, which in the perfect crystal has 8 neighbours at a mean 2.19 Å, is empty, with 4 O at 2.23 Å and 4 O at 2.54 Å from its middle.", "nearest_atoms_Å": ["O -0.01 2.19 -0.38", "O 2.19 0.00 0.38", "O -2.19 -0.01 0.38", "O 0.01 -2.20 -0.38", "O 0.00 -1.35 2.15", "O 1.34 -0.01 -2.15", "O 0.00 1.34 2.15", "O -1.34 0.00 -2.15"]}, "elastic_dipole_eV": {"HSE06": [18.2, 18.2, 27.9, 0.0, 0.0, 0.0], "DD-r²SCAN": [17.7, 17.7, 27.7, 0.0, 0.0, 0.0], "r²SCAN": [17.1, 17.1, 26.7, 0.0, 0.0, 0.0]}, "relaxation_volume_Å3": {"HSE06": 14.1, "DD-r²SCAN": 12.9, "r²SCAN": 13.1}, "relaxation_volume_with_the_Fermi_level_at_the_conduction_band_Å3": {"HSE06": -1.7, "DD-r²SCAN": -2.7, "r²SCAN": -2.8}, "slopes_of_the_formation_energy": {"meV_per_%_of_biaxial_strain": {"(0 0 1)": {"HSE06": -193, "DD-r²SCAN": -185, "r²SCAN": -175}}, "meV_per_%_of_strain_under_uniaxial_stress": {"[1 0 0], [0 1 0]": {"HSE06": -92, "DD-r²SCAN": -88, "r²SCAN": -83}}}}], "levels": [{"transition": "(0/-2)", "above_the_valence_band_eV": {"HSE06": 1.77, "DD-r²SCAN": 2.42, "r²SCAN": 0.84}, "growth_of_its_distance_from_the_valence_band_meV_per_GPa": {"HSE06": 13, "DD-r²SCAN": 13, "r²SCAN": 14}, "growth_of_its_distance_from_the_conduction_band_meV_per_GPa": {"HSE06": 12, "DD-r²SCAN": 11, "r²SCAN": 11}}, {"transition": "(-2/-4)", "above_the_valence_band_eV": {"HSE06": 2.14, "DD-r²SCAN": 2.81, "r²SCAN": 1.21}, "growth_of_its_distance_from_the_valence_band_meV_per_GPa": {"HSE06": 19, "DD-r²SCAN": 20, "r²SCAN": 20}, "growth_of_its_distance_from_the_conduction_band_meV_per_GPa": {"HSE06": 6, "DD-r²SCAN": 5, "r²SCAN": 5}}], "agreement_of_the_methods": "Each of the defect's volumes and slopes has 3 methods. Of the 16 that aren't close to zero, they differ on the sign of 3 (the biaxial slope for the charge 0 on (0 0 1), the uniaxial slope for the charge 0 on [1 0 0] and the volume of the charge -2 at the conduction band), and their range is a median 19% of the largest size. They agree on the order of the charges' volumes.", "series_in_HSE06": {"hydrostatic_pressure": {"volume_change_%": [-1.5, 0.0, 1.5], "pressure_GPa": [3.61, 0.0, -3.33], "band_gap_eV": [7.323, 7.238, 7.152], "charge_0": {"change_in_formation_energy_meV": [52, 0, -118], "mean_distance_from_an_empty_site_of_Hf_to_its_neighbours_Å": [2.2, 2.224, 2.247]}, "charge_-2": {"change_in_formation_energy_meV": [138, 0, -197], "mean_distance_from_an_empty_site_of_Hf_to_its_neighbours_Å": [2.278, 2.302, 2.326]}, "charge_-4": {"change_in_formation_energy_meV": [283, 0, -332], "mean_distance_from_an_empty_site_of_Hf_to_its_neighbours_Å": [2.357, 2.382, 2.407]}, "(0/-2)_above_the_valence_band_eV": [1.808, 1.765, 1.726], "(-2/-4)_above_the_valence_band_eV": [2.215, 2.142, 2.075]}, "biaxial_strain_on_(0 0 1)": {"strain_%": [-2.0, -1.0, 0.0, 1.0, 2.0], "stress_GPa": [-9.11, -4.33, 0.0, 3.88, 7.31], "volume_change_per_unit_strain": 1.39, "band_gap_eV": [7.374, 7.32, 7.238, 7.15, 7.062], "rise_of_the_valence_top_beyond_its_mean_slope_meV": [-2, 1, 0, 5, 11], "charge_0": {"change_in_formation_energy_meV": [-165, -33, 0, -66, -233], "mean_distance_from_an_empty_site_of_Hf_to_its_neighbours_Å": [2.198, 2.211, 2.224, 2.235, 2.245]}, "charge_-2": {"change_in_formation_energy_meV": [11, 45, 0, -143, -373], "mean_distance_from_an_empty_site_of_Hf_to_its_neighbours_Å": [2.269, 2.286, 2.302, 2.317, 2.331]}, "charge_-4": {"change_in_formation_energy_meV": [238, 149, 0, -242, -544], "mean_distance_from_an_empty_site_of_Hf_to_its_neighbours_Å": [2.342, 2.362, 2.382, 2.401, 2.42]}, "(0/-2)_above_the_valence_band_eV": [1.853, 1.804, 1.765, 1.727, 1.695], "(-2/-4)_above_the_valence_band_eV": [2.256, 2.194, 2.142, 2.093, 2.057]}, "uniaxial_stress_along_[1 0 0]_unless_another_is_named": {"strain_%": [-1.0, 0.0, 1.0], "stress_GPa": [-4.05, 0.0, 3.74], "volume_change_per_unit_strain": 0.66, "band_gap_eV": [7.277, 7.238, 7.197], "charge_0": {"change_in_formation_energy_meV": [-17, 0, -31], "mean_distance_from_an_empty_site_of_Hf_to_its_neighbours_Å": [2.218, 2.224, 2.229]}, "charge_-2": {"direction": ["[1 0 0]", null, "[0 1 0]"], "change_in_formation_energy_meV": [-37, 0, -127], "mean_distance_from_an_empty_site_of_Hf_to_its_neighbours_Å": [2.297, 2.302, 2.312]}, "charge_-4": {"change_in_formation_energy_meV": [71, 0, -115], "mean_distance_from_an_empty_site_of_Hf_to_its_neighbours_Å": [2.373, 2.382, 2.391]}, "(0/-2)_above_the_valence_band_eV": [1.755, 1.765, 1.717], "(-2/-4)_above_the_valence_band_eV": [2.197, 2.142, 2.148]}}, "run_times": ["HSE06 relaxation and search for lower states of the perfect supercell, in the DFT code (180 atoms): 38 s on one H200.", "HSE06 relaxation and search for lower states, in the DFT code, 3 runs (179 atoms): 40 to 45 s each on one H200.", "HSE06 relaxations and searches for lower states under strain of the perfect supercell, in the DFT code, 4 runs (180 atoms): 69 to 143 s each on one H200.", "HSE06 relaxations and searches for lower states under strain, in the DFT code, 3 runs (179 atoms): 244 to 297 s each on one H200.", "DD-r²SCAN relaxation and search for lower states of the perfect supercell, in the DFT code (180 atoms): 55 s on one H200.", "DD-r²SCAN relaxation and search for lower states, in the DFT code, 3 runs (179 atoms): 56 to 63 s each on one H200.", "r²SCAN relaxation and search for lower states of the perfect supercell, in the DFT code (180 atoms): 201 s on 16 vCPUs (AMD EPYC).", "r²SCAN relaxation and search for lower states, in the DFT code, 3 runs (179 atoms): 165 to 518 s each on 16 vCPUs (AMD EPYC, Intel Xeon)."]}